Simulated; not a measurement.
{"formula": "Sc5As4S", "space_group": "I4/m", "property": "orbital make-up of the electronic states", "method": {"name": "r²SCAN, with Löwdin's projections of the states", "program": "our DFT code", "known_error": "In our tests on 61 crystals, our DFT code and VASP agreed within 0.05 eV on a centre and 1 point on a share nine times in ten, but another choice of orbitals often changes a share by 10 to 60% of itself, and typically moves a centre by 0.1 eV, or by 0.3 for an early metal's d and 0.7 for a metal's p."}, "notes": ["Our DFT code projects the states on free atoms' orbitals, made orthogonal by Löwdin's method, and our own script averages over energy, so counts and shares are approximate.", "A shell's centre is the mean energy of the middle 80% of its filled states, over all its element's atoms, and its marks are the means around their 10% and 90% points. Its count includes its share of the bonds, so a formally empty shell has one too.", "Energies are from the Fermi level, and states are counted down to −17 eV. A shell may have gaps between its marks, so its centre is a mean and needn't be a level. Weight in a distant band can pull a mark far out, and the centre too.", "Densities of states are of both spins, and are converged to about 5%, except beside narrow peaks and in dips. Those at the Fermi level are averaged over about 0.1 eV, so beside a steep edge they take in its tail.", "The rest of the states lies in shells that aren't named, such as most elements' outer s, or in no orbital, as between the atoms. Most metals' empty p shells aren't projected on, so their neighbours' counts and shares take in part of that weight.", "The d shell of Sc is wide enough to take in part of the neighbours' states, so its weight in the filled states and at the Fermi level can be too high."], "values": {"filled_shells": {"Sc 3d": {"electrons_per_atom": 1.8, "centre_eV": -3.16, "lower_mark_eV": null, "upper_mark_eV": -1.1}, "As 4s": {"electrons_per_atom": 1.6, "centre_eV": -11.28, "lower_mark_eV": -11.9, "upper_mark_eV": -10.4}, "As 4p": {"electrons_per_atom": 4.1, "centre_eV": -3.16, "lower_mark_eV": -4.9, "upper_mark_eV": -1.9}, "S 3p": {"electrons_per_atom": 4.8, "centre_eV": -4.95, "lower_mark_eV": -5.7, "upper_mark_eV": -3.3}}, "states_at_the_fermi_level_per_eV_per_atom": 0.21, "mean_states_per_eV_per_atom_in_ranges_from_the_fermi_level": {"−1.5 to 0 eV": 0.12, "−0.3 to 0 eV": 0.17, "0 to 0.3 eV": 0.26, "0 to 1.5 eV": 0.6}, "shares_at_the_fermi_level_percent": {"Sc 3d": 82, "As 4p": 11, "S 3p": 2, "the rest": 5}, "states_at_the_fermi_level_per_eV_per_atom_of_its_element": {"Sc 3d": 0.34, "As 4s": 0.001, "As 4p": 0.057, "S 3p": 0.033}}, "structure": {"cell": {"a": 8.578, "c": 5.427}, "sites": [["Sc", "2a", 0, 0, 0], ["Sc", "8h", 0.2005, 0.3994, 0], ["As", "8h", 0.0994, 0.7008, 0], ["S", "2b", 0, 0, 0.5]], "relaxed_in": "r²SCAN", "starting_structure": "a guess, made by putting other elements into another crystal's structure, and relaxing or resizing it with learned potentials"}, "ground_state": {"method": "r²SCAN", "program": "our DFT code", "energy_above_hull_meV_per_atom": 0, "magnetic_order": "none"}, "notes_on_the_results": {"notes": ["Part of Sc 3d lies far down, among the s bands, which pull its lower mark down to −8.2 eV, so that isn't given as a value.", "Within 1.5 eV of the Fermi level the density of states, per eV and atom and averaged over about 0.1 eV, is highest (1.24) at the upper end of that range. Within 1.5 eV of the Fermi level it is lowest (0.077) at −1.00 eV.", "The remaining notes are on the crystal's structure and ground state.", "An estimate puts this formula's other structure higher. It rests on a stored DFT result in ABINIT's r²SCAN, shifted by a fit to the scale of our DFT code's r²SCAN. Only the shift depends on a structure that a learned potential relaxed."]}, "run_times": {"this_property": ["Our DFT code, r²SCAN single point with density of states (10 atoms, 8×8×8 k-mesh, 14×14×14 k-mesh for the density of states): 31 s on 16 vCPUs (AMD EPYC)."]}}